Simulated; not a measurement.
{"formula": "Sr3MgPdO6", "space_group": "R-3c", "property": "orbital make-up of the electronic states", "method": {"name": "r²SCAN, with Löwdin's projections of the states", "program": "our DFT code", "known_error": "In our tests on 61 crystals, our DFT code and VASP agreed within 0.05 eV on a centre and 1 point on a share nine times in ten, but another choice of orbitals often changes a share by 10 to 60% of itself, and typically moves a centre by 0.1 eV, or by 0.3 for an early metal's d and 0.7 for a metal's p."}, "notes": ["Our DFT code projects the states on free atoms' orbitals, made orthogonal by Löwdin's method, and our own script averages over energy, so counts and shares are approximate.", "A shell's centre is the mean energy of the middle 80% of its filled states, over all its element's atoms, and its marks are the means around their 10% and 90% points. Its count includes its share of the bonds, so a formally empty shell has one too.", "What a shell has below the lowest energy that is counted, as in the 2s bands of N, O and F, is left out, so its count can be short.", "Energies are from the valence-band top, and states are counted down to −12 eV. A shell may have gaps between its marks, so its centre is a mean and needn't be a level. Weight in a distant band can pull a mark far out, and the centre too.", "The shares of the highest filled and the lowest empty state are means over any states that are degenerate with them. Those within 0.3 eV can differ, since a flatter band nearby can outweigh that state.", "The rest of the states lies in shells that aren't named, such as most elements' outer s, or in no orbital, as between the atoms. Most metals' empty p shells aren't projected on, so their neighbours' counts and shares take in part of that weight.", "The empty d shell of Sr is projected on for the shares, and not for the counts.", "The d shell of Sr is wide enough to take in part of the neighbours' states, so its weight in the filled states can be too high.", "The remaining notes are on the crystal's structure and ground state.", "In our tests on compounds of Rh, Ir, Pd, Pt or Au with oxygen or a halogen, the gap in r²SCAN was typically 30 to 50% narrower than HSE06's, which may itself be too wide."], "values": {"filled_shells": {"Pd 4d": {"electrons_per_atom": 7.9, "centre_eV": -3.58, "lower_mark_eV": -5.0, "upper_mark_eV": -0.3}, "O 2p": {"electrons_per_atom": 5.2, "centre_eV": -1.88, "lower_mark_eV": -4.4, "upper_mark_eV": -0.5}}, "shares_within_0.3_eV_of_the_valence_band_top_percent": {"O 2p": 62, "Pd 4d": 32, "Sr 4d": 3, "the rest": 3}, "shares_within_0.3_eV_of_the_conduction_band_bottom_percent": {"O 2p": 48, "Pd 4d": 40, "Sr 4d": 5, "the rest": 8}, "shares_of_the_highest_filled_state_percent": {"O 2p": 66, "Pd 4d": 30, "Sr 4d": 1, "the rest": 2}, "shares_of_the_lowest_empty_state_percent": {"O 2p": 47, "Pd 4d": 42, "Sr 4d": 3, "the rest": 8}}, "structure": {"cell": {"a": 9.635, "c": 11.014}, "sites": [["Sr", "18e", 0.3667, 0, 0.25], ["Mg", "6a", 0, 0, 0.25], ["Pd", "6b", 0, 0, 0], ["O", "36f", 0.0218, 0.1726, 0.3851]], "relaxed_in": "r²SCAN", "starting_structure": "a guess, made by putting other elements into another crystal's structure, and relaxing or resizing it with learned potentials"}, "ground_state": {"method": "r²SCAN", "program": "our DFT code", "energy_above_hull_meV_per_atom": 0, "magnetic_order": "none"}, "run_times": {"this_property": ["Our DFT code, r²SCAN single point with density of states, 2 runs (22 atoms, 4×4×4 k-mesh, 9×9×9 k-mesh for the density of states): 24 s each on 16 vCPUs (AMD EPYC).", "Of these, the runs added for the analysis of the shells (methods run: r²SCAN) used 6.4 vCPU-minutes.", "Of these, the runs added for the analysis of the band edges (methods run: r²SCAN) used 6.4 vCPU-minutes.", "A calculation may also rest on runs that weren't added for it."]}}